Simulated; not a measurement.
{"formula": "La5InS4", "space_group": "I4/m", "property": "orbital make-up of the electronic states", "method": {"name": "r²SCAN+rVV10, with Löwdin's projections of the states", "program": "our DFT code", "known_error": "In our tests on 61 crystals, our DFT code and VASP agreed within 0.05 eV on a centre and 1 point on a share nine times in ten, but another choice of orbitals often changes a share by 10 to 60% of itself, and typically moves a centre by 0.1 eV, or by 0.3 for an early metal's d and 0.7 for a metal's p."}, "notes": ["Our DFT code projects the states on free atoms' orbitals, made orthogonal by Löwdin's method, and our own script averages over energy, so counts and shares are approximate.", "A shell's centre is the mean energy of the middle 80% of its filled states, over all its element's atoms, and its marks are the means around their 10% and 90% points. Its count includes its share of the bonds, so a formally empty shell has one too.", "Energies are from the Fermi level, and states are counted down to −12 eV, or −17 for La 5d, In 5s, In 5p and S 3p. A shell may have gaps between its marks, so its centre is a mean and needn't be a level. Weight in a distant band can pull a mark far out, and the centre too.", "Densities of states are of both spins, and are converged to about 5%, except beside narrow peaks and in dips. Those at the Fermi level are averaged over about 0.1 eV, so beside a steep edge they take in its tail.", "The rest of the states lies in shells that aren't named, such as most elements' outer s, or in no orbital, as between the atoms. Most metals' empty p shells aren't projected on, so their neighbours' counts and shares take in part of that weight.", "The d shell of La is wide enough to take in part of the neighbours' states, so its weight in the filled states and at the Fermi level can be too high.", "The f shell of La is empty in the free atom, so its count is mixed in from other states, and its weight in the filled states and at the Fermi level depends much on the projection.", "These states are calculated without spin–orbit coupling, which would split In 5p."], "structure": {"cell": {"a": 9.518, "c": 6.005}, "sites": [["La", "2a", 0, 0, 0], ["La", "8h", 0.1881, 0.3945, 0], ["In", "2b", 0, 0, 0.5], ["S", "8h", 0.1044, 0.6989, 0]], "relaxed_in": "r²SCAN+rVV10", "starting_structure": "a guess, made by putting other elements into a known structure and scaling its cell"}, "values": {"filled_shells": {"La 5d": {"electrons_per_atom": 2.1, "centre_eV": null, "lower_mark_eV": null, "upper_mark_eV": -0.5}, "La 4f": {"electrons_per_atom": 0.2, "centre_eV": -2.31, "lower_mark_eV": -4.6, "upper_mark_eV": -0.2}, "In 5s": {"electrons_per_atom": 1.1, "centre_eV": -5.16, "lower_mark_eV": -5.9, "upper_mark_eV": -4.0}, "In 5p": {"electrons_per_atom": 2.1, "centre_eV": -0.95, "lower_mark_eV": -2.4, "upper_mark_eV": -0.4}, "S 3p": {"electrons_per_atom": 4.5, "centre_eV": -4.39, "lower_mark_eV": -5.1, "upper_mark_eV": -3.9}}, "states_at_the_fermi_level_per_eV_per_atom": 0.4, "mean_states_per_eV_per_atom_in_ranges_from_the_fermi_level": {"−1.5 to 0 eV": 0.53, "−0.3 to 0 eV": 0.33, "0 to 0.3 eV": 0.5, "0 to 1.5 eV": 0.83}, "shares_at_the_fermi_level_percent": {"La 5d": 65, "La 4f": 14, "In 5p": 10, "S 3p": 5, "the rest": 6}, "states_at_the_fermi_level_per_eV_per_atom_of_its_element": {"La 5d": 0.52, "La 4f": 0.11, "In 5s": 0.004, "In 5p": 0.42, "S 3p": 0.051}}, "ground_state": {"method": "r²SCAN+rVV10", "program": "our DFT code", "energy_above_hull_meV_per_atom": 74, "magnetic_order": "none"}, "notes_on_the_results": {"notes": ["Part of La 5d lies far down, among the s bands, which pull its lower mark down to −8.4 eV, and can pull its centre too, which comes out at −2.91 eV, so neither is given as a value.", "Within 1.5 eV of the Fermi level the density of states, per eV and atom and averaged over about 0.1 eV, is highest (1.95) at the upper end of that range. Unaveraged, it is under 0.002, as in a gap or a very light band, from about −3.63 to −1.43 eV."]}, "run_times": {"this_property": ["Our DFT code, r²SCAN+rVV10 single point with density of states (10 atoms, 7×7×7 k-mesh, 13×13×13 k-mesh for the density of states): 40 s on 16 vCPUs (AMD EPYC)."]}}